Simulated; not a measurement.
{"series": "Paramagnetic pairs with an interstitial H in rutile TiO₂, at the charge -1", "what_changes": "its partner (a small v is a vacancy)", "about": "These values are gathered from the members' own records, and the series may have further members that aren't given here. A pair of members is compared in the methods that have both. The methods disagree on it if two put it in opposite orders, each by more than any stated margin, and it's otherwise too close to tell if one is within that margin. Signs are counted likewise. A percentage is null where the mean size is within the margin. Agreement between methods doesn't show that they're right.", "quantities": [{"quantity": "the principal hyperfine coupling of ¹⁷O, for the shell and along the axis where it's largest in HSE06, in MHz", "methods_and_checks": ["These are calculated by DFT in VASP, in HSE06, a dielectric-dependent PBE0, r²SCAN and PBEsol, all at HSE06's static structure, with no spin–orbit coupling. Even in the hybrids, a small isotropic part can be off by tens of per cent or more for that reason, as each record's tests on radicals show. Each cell has one k-point. For the same spin density a coupling goes as 1/S. Against measured couplings, HSE06's median error in size was 7% for nuclei other than transition-metal guests' own, which passed our check, and 39% for those, which missed it: d³ and d⁵ ions were too small, and the d⁷ and d⁸ ions of Co, Ni and Cu too large."], "members": [{"member": "Al_Ti, S = 1/2", "note": "the PAW file's error in its metal's a is large", "HSE06": 9.25, "DD-PBE0": 8.31, "r²SCAN": 5.83, "PBEsol": 5.58}, {"member": "Ga_Ti, S = 1/2", "note": "the PAW file's error in its metal's a is large", "HSE06": 9.63, "DD-PBE0": 8.6, "r²SCAN": 6.01, "PBEsol": 5.61}], "agreement": {"margin": 1.0, "all methods": {"on_each_member's_sign": {"agree": 2, "disagree": 0}, "on_each_pair's_order": {"agree": 0, "disagree": 0, "too_close_to_tell": 1}}, "DD-PBE0 against HSE06": {"on_each_member's_sign": {"agree": 2, "disagree": 0}, "on_each_pair's_order": {"agree": 0, "disagree": 0, "too_close_to_tell": 1}, "mean_difference": -0.985, "mean_absolute_difference_as_percent_of_the_mean_size": 10.4, "mean_absolute_difference_in_changes_between_members_as_percent_of_their_mean_size": null}, "r²SCAN against HSE06": {"on_each_member's_sign": {"agree": 2, "disagree": 0}, "on_each_pair's_order": {"agree": 0, "disagree": 0, "too_close_to_tell": 1}, "mean_difference": -3.52, "mean_absolute_difference_as_percent_of_the_mean_size": 37.3, "mean_absolute_difference_in_changes_between_members_as_percent_of_their_mean_size": null}, "PBEsol against HSE06": {"on_each_member's_sign": {"agree": 2, "disagree": 0}, "on_each_pair's_order": {"agree": 0, "disagree": 0, "too_close_to_tell": 1}, "mean_difference": -3.85, "mean_absolute_difference_as_percent_of_the_mean_size": 40.7, "mean_absolute_difference_in_changes_between_members_as_percent_of_their_mean_size": null}}}, {"quantity": "the principal hyperfine coupling of ⁴⁷Ti, for the shell and along the axis where it's largest in HSE06, in MHz", "methods_and_checks": ["These are calculated by DFT in VASP, in HSE06, a dielectric-dependent PBE0, r²SCAN and PBEsol, all at HSE06's static structure, with no spin–orbit coupling. Even in the hybrids, a small isotropic part can be off by tens of per cent or more for that reason, as each record's tests on radicals show. Each cell has one k-point. For the same spin density a coupling goes as 1/S. Against measured couplings, HSE06's median error in size was 7% for nuclei other than transition-metal guests' own, which passed our check, and 39% for those, which missed it: d³ and d⁵ ions were too small, and the d⁷ and d⁸ ions of Co, Ni and Cu too large."], "members": [{"member": "Al_Ti, S = 1/2", "note": "the PAW file's error in its metal's a is large", "HSE06": 56.5, "DD-PBE0": 43.1, "r²SCAN": 25.1, "PBEsol": 24.2}, {"member": "Ga_Ti, S = 1/2", "note": "the PAW file's error in its metal's a is large", "HSE06": 56.5, "DD-PBE0": 42.8, "r²SCAN": 25.0, "PBEsol": 23.8}], "agreement": {"margin": 1.0, "all methods": {"on_each_member's_sign": {"agree": 2, "disagree": 0}, "on_each_pair's_order": {"agree": 0, "disagree": 0, "too_close_to_tell": 1}}, "DD-PBE0 against HSE06": {"on_each_member's_sign": {"agree": 2, "disagree": 0}, "on_each_pair's_order": {"agree": 0, "disagree": 0, "too_close_to_tell": 1}, "mean_difference": -13.6, "mean_absolute_difference_as_percent_of_the_mean_size": 24.0, "mean_absolute_difference_in_changes_between_members_as_percent_of_their_mean_size": null}, "r²SCAN against HSE06": {"on_each_member's_sign": {"agree": 2, "disagree": 0}, "on_each_pair's_order": {"agree": 0, "disagree": 0, "too_close_to_tell": 1}, "mean_difference": -31.4, "mean_absolute_difference_as_percent_of_the_mean_size": 55.7, "mean_absolute_difference_in_changes_between_members_as_percent_of_their_mean_size": null}, "PBEsol against HSE06": {"on_each_member's_sign": {"agree": 2, "disagree": 0}, "on_each_pair's_order": {"agree": 0, "disagree": 0, "too_close_to_tell": 1}, "mean_difference": -32.5, "mean_absolute_difference_as_percent_of_the_mean_size": 57.5, "mean_absolute_difference_in_changes_between_members_as_percent_of_their_mean_size": null}}}]}